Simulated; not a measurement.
{"series": "Adsorption of C4F8 on hydroxylated (0001) faces of semiconductors", "what_changes": "the compound", "about": "These values are gathered from the members' own records, and the series may have further members that aren't given here. A pair of members is compared in the methods that have both. The methods disagree on it if two put it in opposite orders, each by more than any stated margin, and it's otherwise too close to tell if one is within that margin. Signs are counted likewise. A percentage is null where the mean size is within the margin. Agreement between methods doesn't show that they're right.", "quantities": [{"quantity": "adsorption energy, in eV", "methods_and_checks": ["Plane-wave PAW DFT, with one adsorbate in a periodic slab's cell. A learned potential proposed the poses, r²SCAN+rVV10 relaxed the best, and the other functionals took its lowest structure, which they relaxed again on metals and left as it was elsewhere, so another form may be lower in them. Each value is for the lowest structure found in which the adsorbate stays whole, counted from the clean slab and the free adsorbate, and is negative for binding. A member that reacted in every start, or in effect in its lowest structure, is missing. Reactions weren't searched for and no barrier was calculated, so a member with no remark on a lower product may be only metastable too. Members can also differ in their cell, as each one's coverage shows, and unlike surfaces in their slab's thickness and in how fully they're ended."], "members": [{"member": "4H-SiC(0001), with one OH on each top Si atom", "note": "1.0 per nm²; hydrogen-bonded; its class is unchecked against measurements", "r²SCAN+rVV10": -0.39, "rev-vdW-DF2": -0.26, "RPBE-D3": -0.22, "HSE06-D3": -0.26, "ωB97M-V": -0.38}, {"member": "GaN(0001), with OH on three in four of the top Ga atoms and H₂O on the rest", "note": "1.0 per nm²; no bond to the surface; counted from a metastable form of the clean slab; its class is unchecked against measurements", "r²SCAN+rVV10": -0.41, "rev-vdW-DF2": -0.27, "RPBE-D3": -0.21, "HSE06-D3": -0.26, "ωB97M-V": -0.38}, {"member": "hydroxylated wurtzite ZnO(0001), with 5.6 bridging OH per nm²", "note": "0.9 per nm²; no bond to the surface; its class is unchecked against measurements", "r²SCAN+rVV10": -0.57, "rev-vdW-DF2": -0.32, "RPBE-D3": -0.27, "HSE06-D3": -0.37, "ωB97M-V": -0.54}], "agreement": {"margin": 0.05, "all methods": {"on_each_member's_sign": {"agree": 3, "disagree": 0}, "on_each_pair's_order": {"agree": 0, "disagree": 0, "too_close_to_tell": 3}}, "rev-vdW-DF2 against r²SCAN+rVV10": {"on_each_member's_sign": {"agree": 3, "disagree": 0}, "on_each_pair's_order": {"agree": 1, "disagree": 0, "too_close_to_tell": 2}, "mean_difference": 0.173, "mean_absolute_difference_as_percent_of_the_mean_size": 38.0, "mean_absolute_difference_in_changes_between_members_as_percent_of_their_mean_size": 66.7}, "RPBE-D3 against r²SCAN+rVV10": {"on_each_member's_sign": {"agree": 3, "disagree": 0}, "on_each_pair's_order": {"agree": 1, "disagree": 0, "too_close_to_tell": 2}, "mean_difference": 0.223, "mean_absolute_difference_as_percent_of_the_mean_size": 48.9, "mean_absolute_difference_in_changes_between_members_as_percent_of_their_mean_size": 72.2}, "HSE06-D3 against r²SCAN+rVV10": {"on_each_member's_sign": {"agree": 3, "disagree": 0}, "on_each_pair's_order": {"agree": 2, "disagree": 0, "too_close_to_tell": 1}, "mean_difference": 0.16, "mean_absolute_difference_as_percent_of_the_mean_size": 35.0, "mean_absolute_difference_in_changes_between_members_as_percent_of_their_mean_size": 38.9}, "ωB97M-V against r²SCAN+rVV10": {"on_each_member's_sign": {"agree": 3, "disagree": 0}, "on_each_pair's_order": {"agree": 2, "disagree": 0, "too_close_to_tell": 1}, "mean_difference": 0.0233, "mean_absolute_difference_as_percent_of_the_mean_size": 5.1, "mean_absolute_difference_in_changes_between_members_as_percent_of_their_mean_size": 11.1}}}]}